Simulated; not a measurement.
{"material": "P6₃/mmc Er(10-10) on Fd-3m MgIn₂S₄(100)", "family": "metals on semiconductors and insulators", "design": {"substrate": "MgIn2S4", "film": "Er", "fit": 1}, "method": "One abrupt interface between two stoichiometric slabs in vacuum, at 0 K, with the film strained to the substrate. Indices are on the axes of each space group's standard setting. Each crystal was relaxed beforehand in r²SCAN+rVV10 in VASP. The learned potential PET-MAD ranked its faces and endings, and with D3 chose the arrangement, and but for magnetic metals and some other magnets set the film's thinning and inner displacements and each slab's far face, which DFT holds as they are. r²SCAN+rVV10 in our DFT code (PAW, 480 eV, dipole correction) relaxed up to 6 Å on each side of the interface, and the same atoms of each slab alone, for up to three pairs of endings. The values are those of the pair with the highest work of separation less the cost of its two cuts, which is the potential's less what the bare slabs gain in DFT. Band edges are those of the unstrained bulk crystals in HSE06, plus any spin–orbit shift from r²SCAN in VASP, lined up by the atoms' potentials in each slab's middle, and followed to the interface along any field there.", "check_against_measurements": {"summary": "The barriers were compared with published measurements on 249 pairs, whatever face was measured and with a pair's two barriers related by its measured gap, and were 0.45 eV off for electrons and 0.53 for holes (root mean square), with the largest misses on wide gaps. Their differences between two substrates under one metal beat predicting none, though for electrons only narrowly without the gaps of over 5 eV, but those between two metals on one substrate didn't: they were 0.44 eV off against 0.38, though 70% of those measured at 0.2 eV or more had the right sign. The works were compared with those of 62 pairs, mostly from liquid drops on ceramics or glass and then raised by 28% (the median by which the solid metals' calculated surface energies exceed their liquids' measured surface tensions), and were 0.76 J/m² too high on average, most of all on nitrides, SiC and diamond, and their differences were worse than predicting none (1.04 against 0.54 J/m²). The dipole is unchecked. Where two metals' barriers were calculated to differ by 0.65 eV or more, the measured difference was typically a third of that, so a ranking of metals is the calculation's, and may not hold in real contacts. The 25 electron barriers that were calculated at 0.6 eV or less, with 1.5 eV or more for holes, were 0.5 eV too low on average. About a fifth of the library was added after this comparison: most of its magnets, ordered alloys and semimetals, every crystal of over 24 atoms, and those with Pr, Nd or a noble gas. Eleven electron barriers with those metals, seven of them Cr's, were then 0.77 eV off, or 0.43 without Cr on BN, which was 2.2 eV too low. Three more were stopped unfinished.", "properties": {"electron barrier": {"bar": "missed, with an error in a change of substrate of 0.63 eV, against a bar of 0.40 and 1.31 for predicting no change", "least_change_taken_as_resolved": "0.65 eV"}, "hole barrier": {"bar": "missed, with an error in a change of substrate of 0.80 eV, against a bar of 0.40 and 1.71 for predicting no change", "least_change_taken_as_resolved": "0.8 eV"}}, "failed": {"a barrier's change between two metals on one substrate": "an error of 0.44 eV, against a bar of 0.40 and 0.38 for predicting no change", "work of separation": "an error in a change of 1.04 J/m², against a bar of 0.45 and 0.54 for predicting no change"}}, "known_limit": "Against measurements of liquid metals on crystals with a gap, this method's works of separation did worse than predicting no change. They are those of ideal, clean faces, and can be many times the measured ones, above all on diamond, SiC and nitrides. Where our DFT code holds a lanthanide's 4f shell in the core, it uses pslibrary's PAW files with an added f projector. That projector was set by agreement with VASP, so a repeat in VASP isn't wholly independent. Our DFT code often warns that a k-mesh, which is shifted off Γ, lacks the crystal's symmetry. For 107 bulk crystals with that warning, the HSE06 gaps were within 0.1 eV of VASP's. Its effect on the slabs is untested.", "warnings": ["The 4f electrons of Er are held in the core, as for a trivalent atom, by pslibrary's PAW files with an added f projector that was set by agreement with VASP.", "Nothing tests how far the two crystals would react in time, or whether this interface could be grown. Other faces, endings or oxygen contents can give very different values."], "caution": "Some of these results are doubtful; see the notes after them.", "substrate": {"formula": "MgIn2S4", "space_group": "Fd-3m", "lattice_lengths_A": [10.764, 10.764, 10.764], "face": "(100)", "cells_in_the_ending": 1, "outer_planes_before_relaxing": "InS₂, Mg at 1.4 Å, In₂S₄ at 2.8 Å (the cut goes through a plane of In₂S₄, and leaves it partly filled, with InS₂)", "on_the_relaxed_bare_face": "each element's outermost atom lies at a depth of 0.0 Å for S, 0.8 Å for In and 2.1 Å for Mg", "hse06_gap_eV": 2.73, "r2scan_rvv10_gap_without_spin_orbit_coupling_eV": 2.16, "spin_orbit_coupling_included": true, "bare_ionisation_energy_eV": 7.52, "bare_electron_affinity_eV": 4.79}, "film": {"formula": "Er", "space_group": "P6_3/mmc", "lattice_lengths_A": [3.568, 3.568, 5.516], "face": "(10-10)", "cells_in_the_ending": 1, "outer_planes_before_relaxing": "Er, Er at 1.0 Å", "note": "The lattice lengths are the unstrained crystal's, and the bare levels the strained film's.", "bare_work_function_eV": 3.54}, "fit": "6 cells of Er(10-10) on 2 of MgIn₂S₄(100), with [1-210] along [001], in 115.9 Å² and 146 atoms; the film is strained by +0.5% and −2.4% in the plane and +0.7% along its normal", "values": {"electron_barrier_eV": 0.11, "hole_barrier_eV": 2.62, "work_of_separation_J_per_m2": 2.98, "shortest_distance_across_A": 2.65, "interface_dipole_eV": -1.36}, "standard_errors": {"electron_barrier_eV": 0.2, "hole_barrier_eV": 0.2, "interface_dipole_eV": 0.2}, "definitions": {"electron_barrier_eV": "The substrate's conduction edge less the Fermi level.", "hole_barrier_eV": "The Fermi level less the substrate's valence edge.", "work_of_separation_J_per_m2": "The energy to part the interface into two relaxed slabs, with the film still strained.", "shortest_distance_across_A": "The shortest distance between an atom of the substrate and one of the film.", "interface_dipole_eV": "How far joining raises the film's levels against the substrate's, from where a common vacuum level puts them.", "standard_errors": "Rough allowances for tied endings, a field in a slab, charge in r²SCAN's bands or a semimetal's gap on the k-mesh. They aren't statistical, and leave out the method's own error."}, "search": ["the learned potential PET-MAD, with D3's dispersion, relaxed 32 placings, and has a work of separation of 3.09 J/m² for this one", "MgIn₂S₄ ends, before relaxing and in one cell of its face, in InS₂, Mg at 1.4 Å, In₂S₄ at 2.8 Å (the cut goes through a plane of In₂S₄, and leaves it partly filled, with InS₂)", "Er ends, before relaxing and in one cell of its face, in Er, Er at 1.0 Å", "the potential has no spin, and was given Y in place of Er"], "other_endings": [], "bonding": "shortest distance across 2.65 Å (Er–S, the film's atom first); contacts within 1.17 times their covalent radii and 0.7 Å of both atoms' shortest: Er–S 18.1 per nm² at 2.65–2.96 Å, Er–In 6.0 per nm² at 2.88–3.23 Å, Er–Mg 1.7 per nm² at 3.20–3.37 Å", "structure": {"cell_A": [[7.612, 7.612, 0.0], [-7.612, 7.612, 0.0], [0.0, 0.0, 44.8]], "symbols": "S In S Mg S S In In S S Mg S S In In S S Mg S S In In S S Mg S S In In S S Mg S S In In S S Mg S S In In S S Mg S In S S In S Mg S S In In S S Mg S S In In S S Mg S S In In S S Mg S S In In S S Mg S S In In S S Mg S S In In S S Mg S In S Er Er Er Er Er Er Er Er Er Er Er Er Er Er Er Er Er Er Er Er Er Er Er Er Er Er Er Er Er Er Er Er Er Er Er Er Er Er Er Er Er Er Er Er Er Er Er Er", "substrate_atoms": 98, "positions_from_the_learned_potential_A": [[-1.97, 8.13, 6.82], [-3.77, 9.38, 7.59], [2.02, 3.24, 7.26], [-1.04, 7.67, 8.95], [3.93, 5.58, 9.71], [-3.71, 9.56, 10.12], [1.96, 3.84, 9.7], [-1.96, 11.49, 10.32], [-0.1, 9.7, 10.07], [-0.02, 13.24, 9.96], [-3.77, 7.39, 11.36], [-1.71, 11.46, 12.8], [1.86, 3.84, 12.45], [0.11, 5.74, 12.64], [0.07, 1.94, 12.65], [-5.77, 7.64, 12.73], [-1.73, 7.59, 12.73], [3.81, 3.81, 14.0], [0.0, 1.8, 15.27], [0.0, 5.81, 15.27], [-1.9, 7.61, 15.35], [-5.71, 7.61, 15.35], [3.81, 5.81, 15.42], [-3.81, 9.41, 15.42], [-0.0, 11.42, 16.69], [-5.61, 7.61, 17.97], [-2.01, 7.61, 17.97], [-3.81, 9.51, 18.04], [3.81, 5.71, 18.04], [-2.01, 11.42, 18.11], [2.01, 3.81, 18.11], [0.0, 0.0, 19.38], [3.79, 5.57, 20.65], [-3.85, 9.63, 20.65], [1.87, 3.81, 20.68], [-1.89, 11.34, 20.67], [-0.02, 9.54, 21.05], [0.03, 13.12, 20.76], [3.7, 7.56, 22.05], [-1.94, 11.42, 23.22], [1.97, 4.09, 23.59], [-0.09, 5.73, 23.33], [0.19, 2.0, 23.72], [1.68, 7.67, 23.45], [-2.21, 7.28, 23.69], [4.21, 5.23, 24.57], [-0.4, 5.66, 26.25], [2.51, 7.43, 25.82], [-4.17, 9.53, 26.31], [5.64, 8.13, 6.82], [3.84, 9.38, 7.59], [2.02, 10.85, 7.26], [6.57, 7.67, 8.95], [-3.68, 5.58, 9.71], [3.9, 9.56, 10.12], [1.96, 11.46, 9.7], [-1.96, 3.88, 10.32], [-0.1, 2.09, 10.07], [-0.02, 5.63, 9.96], [3.84, 7.39, 11.36], [-1.71, 3.85, 12.8], [1.86, 11.46, 12.45], [0.11, 13.35, 12.64], [0.07, 9.55, 12.65], [1.84, 7.64, 12.73], [5.88, 7.59, 12.73], [-3.81, 3.81, 14.0], [0.0, 9.41, 15.27], [0.0, 13.42, 15.27], [5.71, 7.61, 15.35], [1.9, 7.61, 15.35], [-3.81, 5.81, 15.42], [3.81, 9.41, 15.42], [-0.0, 3.81, 16.69], [2.01, 7.61, 17.97], [5.61, 7.61, 17.97], [3.81, 9.51, 18.04], [-3.81, 5.71, 18.04], [-2.01, 3.81, 18.11], [2.01, 11.42, 18.11], [0.0, 7.61, 19.38], [-3.89, 5.45, 20.69], [3.78, 9.59, 20.7], [1.81, 11.24, 20.57], [-1.88, 3.74, 20.73], [0.04, 1.98, 21.0], [-0.01, 5.6, 20.77], [-3.82, 7.57, 21.87], [-1.88, 3.85, 23.29], [1.6, 11.79, 24.78], [-0.11, 13.22, 23.29], [-0.44, 9.36, 23.98], [-5.83, 7.39, 23.22], [5.57, 7.29, 23.74], [-3.72, 5.17, 24.22], [-1.62, 12.24, 26.55], [-5.73, 7.16, 25.72], [4.61, 10.6, 26.39], [2.18, 8.13, 37.98], [5.36, 7.49, 36.83], [0.92, 6.86, 34.85], [4.09, 6.22, 33.74], [2.21, 8.08, 31.59], [5.42, 7.56, 30.57], [0.75, 6.91, 28.41], [4.09, 6.08, 27.82], [-1.62, 11.93, 37.98], [1.56, 11.3, 36.83], [-2.89, 10.66, 34.85], [0.29, 10.03, 33.74], [-1.63, 11.98, 31.56], [1.52, 11.27, 30.34], [-2.8, 10.57, 28.4], [0.37, 10.34, 26.84], [-0.35, 5.59, 37.98], [2.82, 4.96, 36.83], [-1.62, 4.32, 34.85], [1.55, 3.69, 33.74], [-0.38, 5.6, 31.64], [2.72, 4.84, 30.5], [-1.46, 4.14, 28.27], [1.62, 3.86, 26.3], [-4.16, 9.4, 37.98], [-0.98, 8.76, 36.83], [-5.42, 8.13, 34.85], [-2.25, 7.49, 33.74], [-4.13, 9.38, 31.66], [-0.96, 8.8, 30.48], [-5.52, 8.37, 28.47], [-2.4, 7.48, 26.46], [-2.89, 3.05, 37.98], [0.29, 2.42, 36.83], [3.46, 9.39, 34.85], [-0.98, 1.15, 33.74], [-2.94, 3.11, 31.58], [0.24, 2.41, 30.6], [3.44, 9.26, 28.43], [6.13, 8.45, 26.13], [-6.7, 6.86, 37.98], [-3.52, 6.23, 36.83], [-0.35, 13.2, 34.85], [-4.79, 4.95, 33.74], [-6.6, 6.84, 31.65], [-3.42, 6.29, 30.27], [-0.23, 13.44, 28.51], [-4.68, 4.88, 27.37]], "relaxed_positions_A": [[-1.97, 8.13, 6.82], [-3.77, 9.38, 7.59], [2.02, 3.24, 7.26], [-1.04, 7.67, 8.95], [3.93, 5.58, 9.71], [-3.71, 9.56, 10.12], [1.96, 3.84, 9.7], [-1.96, 11.49, 10.32], [-0.1, 9.7, 10.07], [-0.02, 13.24, 9.96], [-3.77, 7.39, 11.36], [-1.71, 11.46, 12.8], [1.86, 3.84, 12.45], [0.11, 5.74, 12.64], [0.07, 1.94, 12.65], [-5.77, 7.64, 12.73], [-1.73, 7.59, 12.73], [3.81, 3.81, 14.0], [0.0, 1.8, 15.27], [0.0, 5.81, 15.27], [-1.9, 7.61, 15.35], [-5.71, 7.61, 15.35], [3.81, 5.81, 15.42], [-3.81, 9.41, 15.42], [0.0, 11.42, 16.69], [-5.61, 7.61, 17.97], [-2.01, 7.61, 17.97], [-3.81, 9.51, 18.04], [3.81, 5.71, 18.04], [-2.01, 11.42, 18.11], [2.01, 3.81, 18.11], [0.0, 0.0, 19.38], [3.81, 5.57, 20.66], [-3.83, 9.6, 20.65], [1.89, 3.8, 20.75], [-1.87, 11.31, 20.71], [-0.0, 9.54, 20.93], [0.03, 13.13, 20.78], [3.71, 7.57, 22.13], [-1.86, 11.33, 23.25], [1.96, 4.09, 23.6], [-0.07, 5.77, 23.38], [0.18, 2.0, 23.76], [1.63, 7.75, 23.48], [-2.22, 7.27, 23.81], [4.26, 5.11, 24.64], [-0.38, 5.68, 26.24], [2.59, 7.47, 25.82], [-4.2, 9.54, 26.27], [5.64, 8.13, 6.82], [3.84, 9.38, 7.59], [2.02, 10.85, 7.26], [6.57, 7.67, 8.95], [-3.68, 5.58, 9.71], [3.9, 9.56, 10.12], [1.96, 11.46, 9.7], [-1.96, 3.88, 10.32], [-0.1, 2.09, 10.07], [-0.02, 5.63, 9.96], [3.84, 7.39, 11.36], [-1.71, 3.85, 12.8], [1.86, 11.46, 12.45], [0.11, 13.35, 12.64], [0.07, 9.55, 12.65], [1.84, 7.64, 12.73], [5.88, 7.59, 12.73], [-3.81, 3.81, 14.0], [0.0, 9.41, 15.27], [0.0, 13.42, 15.27], [5.71, 7.61, 15.35], [1.9, 7.61, 15.35], [-3.81, 5.81, 15.42], [3.81, 9.41, 15.42], [0.0, 3.81, 16.69], [2.01, 7.61, 17.97], [5.61, 7.61, 17.97], [3.81, 9.51, 18.04], [-3.81, 5.71, 18.04], [-2.01, 3.81, 18.11], [2.01, 11.42, 18.11], [0.0, 7.61, 19.38], [-3.88, 5.49, 20.66], [3.8, 9.58, 20.69], [1.82, 11.24, 20.58], [-1.87, 3.76, 20.74], [0.03, 1.98, 20.96], [0.01, 5.61, 20.79], [-3.79, 7.56, 21.97], [-1.85, 3.85, 23.26], [1.56, 11.79, 24.91], [-0.07, 13.19, 23.35], [-0.51, 9.33, 24.35], [-5.85, 7.42, 23.24], [5.56, 7.21, 23.84], [-3.63, 4.98, 24.46], [-1.63, 12.23, 26.58], [-5.75, 7.18, 25.74], [4.57, 10.69, 26.37], [2.16, 8.16, 37.73], [5.34, 7.53, 36.57], [0.9, 6.89, 34.59], [4.07, 6.26, 33.49], [2.21, 8.06, 31.39], [5.45, 7.67, 30.43], [0.75, 6.93, 28.36], [4.1, 6.1, 27.86], [-1.65, 11.97, 37.73], [1.53, 11.33, 36.57], [-2.91, 10.7, 34.59], [0.26, 10.06, 33.49], [-1.7, 12.05, 31.37], [1.48, 11.26, 30.31], [-2.85, 10.56, 28.35], [0.32, 10.31, 27.1], [-0.38, 5.62, 37.73], [2.8, 4.99, 36.57], [-1.64, 4.35, 34.59], [1.53, 3.72, 33.49], [-0.4, 5.63, 31.48], [2.63, 4.8, 30.35], [-1.51, 4.2, 28.22], [1.62, 3.88, 26.38], [-4.18, 9.43, 37.73], [-1.01, 8.8, 36.57], [-5.45, 8.16, 34.59], [-2.28, 7.52, 33.49], [-4.17, 9.41, 31.5], [-0.99, 8.82, 30.39], [-5.56, 8.4, 28.44], [-2.42, 7.48, 26.61], [-2.91, 3.09, 37.73], [0.26, 2.45, 36.57], [3.43, 9.43, 34.59], [-1.01, 1.18, 33.49], [-2.98, 3.17, 31.42], [0.21, 2.46, 30.51], [3.4, 9.31, 28.36], [6.12, 8.54, 26.18], [-6.72, 6.89, 37.73], [-3.54, 6.26, 36.57], [-0.37, 13.23, 34.59], [-4.81, 4.99, 33.49], [-6.62, 6.85, 31.47], [-3.44, 6.34, 30.19], [-0.24, 13.45, 28.48], [-4.75, 4.93, 27.46]], "largest_force_eV_per_A": 0.073}, "notes_on_the_results": {"warnings": ["MgIn₂S₄'s bare levels, and so the dipole, are those of its partly filled plane, and may be far from a real surface's. So may the line-up, where the crystals hardly bond.", "The Fermi level has reached r²SCAN's own conduction band, whose carriers hold it back, so the barriers are less sure. The edges are read just behind the relaxed atoms.", "The joined cell has rearranged, moving an atom of S in MgIn₂S₄ by 2.1 Å, and another search could end elsewhere.", "The crystals have begun to react or mix, and the values include that. These atoms have lost at least half of their shortest bonds to their own crystal, and are bonded to the other: 3 S of MgIn₂S₄ (from In to Er), 1 In of MgIn₂S₄ (from S to Er) and 1 S of MgIn₂S₄ (from Mg to Er)."]}, "run_times": ["structure search with the learned potential PET-MAD and D3 (146 atoms): 363 s on 16 vCPUs (AMD EPYC).", "r²SCAN+rVV10 potentials and edges of a bulk crystal in our DFT code (14 atoms): 9 s on 16 vCPUs (AMD EPYC).", "HSE06 band edges of a bulk crystal in our DFT code (14 atoms): 21 s on 16 vCPUs (Intel Xeon).", "r²SCAN+rVV10 relaxation of a slab in our DFT code, 3 runs (48 to 146 atoms): 119 to 775 s each on 16 vCPUs (AMD EPYC, Intel Xeon).", "r²SCAN+rVV10 single point of a slab in our DFT code (146 atoms): 238 s on 60 vCPUs (AMD EPYC).", "r²SCAN+rVV10 single point of a slab in our DFT code, 2 runs (48 to 98 atoms): 165 to 183 s each on 16 vCPUs (Intel Xeon)."]}